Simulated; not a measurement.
{"material": "Immm Nb₃B₄(101) on R3m InSe(0001)", "family": "metals on semiconductors and insulators", "design": {"substrate": "InSe R3m", "film": "Nb3B4", "fit": 1}, "method": "One abrupt interface between two stoichiometric slabs in vacuum, at 0 K, with the film strained to the substrate. Indices are on the axes of each space group's standard setting. Each crystal was relaxed beforehand in r²SCAN+rVV10 in VASP. The learned potential PET-MAD ranked its faces and endings, and with D3 chose the arrangement, and but for magnetic metals and some other magnets set the film's thinning and inner displacements and each slab's far face, which DFT holds as they are. r²SCAN+rVV10 in our DFT code (PAW, 480 eV, dipole correction) relaxed up to 6 Å on each side of the interface, and the same atoms of each slab alone, for up to three pairs of endings. The values are those of the pair with the highest work of separation less the cost of its two cuts, which is the potential's less what the bare slabs gain in DFT. Band edges are those of the unstrained bulk crystals in HSE06, plus any spin–orbit shift from r²SCAN in VASP, lined up by the atoms' potentials in each slab's middle, and followed to the interface along any field there.", "check_against_measurements": {"summary": "The barriers were compared with published measurements on 249 pairs, whatever face was measured and with a pair's two barriers related by its measured gap, and were 0.45 eV off for electrons and 0.53 for holes (root mean square), with the largest misses on wide gaps. Their differences between two substrates under one metal beat predicting none, though for electrons only narrowly without the gaps of over 5 eV, but those between two metals on one substrate didn't: they were 0.44 eV off against 0.38, though 70% of those measured at 0.2 eV or more had the right sign. The works were compared with those of 62 pairs, mostly from liquid drops on ceramics or glass and then raised by 28% (the median by which the solid metals' calculated surface energies exceed their liquids' measured surface tensions), and were 0.76 J/m² too high on average, most of all on nitrides, SiC and diamond, and their differences were worse than predicting none (1.04 against 0.54 J/m²). The dipole is unchecked. Where two metals' barriers were calculated to differ by 0.65 eV or more, the measured difference was typically a third of that, so a ranking of metals is the calculation's, and may not hold in real contacts. The 25 electron barriers that were calculated at 0.6 eV or less, with 1.5 eV or more for holes, were 0.5 eV too low on average. About a fifth of the library was added after this comparison: most of its magnets, ordered alloys and semimetals, every crystal of over 24 atoms, and those with Pr, Nd or a noble gas. Eleven electron barriers with those metals, seven of them Cr's, were then 0.77 eV off, or 0.43 without Cr on BN, which was 2.2 eV too low. Three more were stopped unfinished.", "properties": {"electron barrier": {"bar": "missed, with an error in a change of substrate of 0.63 eV, against a bar of 0.40 and 1.31 for predicting no change", "least_change_taken_as_resolved": "0.65 eV"}, "hole barrier": {"bar": "missed, with an error in a change of substrate of 0.80 eV, against a bar of 0.40 and 1.71 for predicting no change", "least_change_taken_as_resolved": "0.8 eV"}}, "failed": {"a barrier's change between two metals on one substrate": "an error of 0.44 eV, against a bar of 0.40 and 0.38 for predicting no change", "work of separation": "an error in a change of 1.04 J/m², against a bar of 0.45 and 0.54 for predicting no change"}}, "known_limit": "Against measurements of liquid metals on crystals with a gap, this method's works of separation did worse than predicting no change. They are those of ideal, clean faces, and can be many times the measured ones, above all on diamond, SiC and nitrides. Our DFT code often warns that a k-mesh, which is shifted off Γ, lacks the crystal's symmetry. For 107 bulk crystals with that warning, the HSE06 gaps were within 0.1 eV of VASP's. Its effect on the slabs is untested.", "warnings": ["Nothing tests how far the two crystals would react in time, or whether this interface could be grown. Other faces, endings or oxygen contents can give very different values."], "caution": "Some of these results are doubtful; see the notes after them.", "substrate": {"formula": "InSe", "space_group": "R3m", "lattice_lengths_A": [4.022, 4.022, 25.297], "face": "(0001)", "cells_in_the_ending": 1, "outer_planes_before_relaxing": "Se, In at 1.3 Å", "on_the_relaxed_bare_face": "each element's outermost atom lies at a depth of 0.0 Å for Se and 1.3 Å for In", "hse06_gap_eV": 1.12, "r2scan_rvv10_gap_without_spin_orbit_coupling_eV": 0.8, "spin_orbit_coupling_included": true, "bare_ionisation_energy_eV": 5.68, "bare_electron_affinity_eV": 4.55}, "film": {"formula": "Nb3B4", "space_group": "Immm", "lattice_lengths_A": [3.141, 3.298, 14.069], "face": "(101)", "cells_in_the_ending": 1, "outer_planes_before_relaxing": "Nb, B at 0.4 Å, B at 0.8 Å, Nb at 1.1 Å", "on_the_relaxed_bare_face": "each element's outermost atom lies at a depth of 0.0 Å for Nb and 0.4 Å for B", "note": "The lattice lengths are the unstrained crystal's, and the bare levels the strained film's.", "bare_work_function_eV": 4.0}, "fit": "5 cells of Nb₃B₄(101) on 8 of InSe(0001), with [1-5-1] along [41-50], in 112.1 Å² and 236 atoms; the film is strained by −2.4% and −3.4% in the plane and +1.4% along its normal", "values": {"electron_barrier_eV": 0.5, "hole_barrier_eV": 0.62, "work_of_separation_J_per_m2": 1.35, "shortest_distance_across_A": 2.13, "interface_dipole_eV": -1.06}, "standard_errors": {}, "definitions": {"electron_barrier_eV": "The substrate's conduction edge less the Fermi level.", "hole_barrier_eV": "The Fermi level less the substrate's valence edge.", "work_of_separation_J_per_m2": "The energy to part the interface into two relaxed slabs, with the film still strained.", "shortest_distance_across_A": "The shortest distance between an atom of the substrate and one of the film.", "interface_dipole_eV": "How far joining raises the film's levels against the substrate's, from where a common vacuum level puts them."}, "search": ["the learned potential PET-MAD, with D3's dispersion, relaxed 48 placings of 3 pairs of endings, and has a work of separation of 1.54 J/m² for this one", "InSe ends, before relaxing and in one cell of its face, in Se, In at 1.3 Å", "Nb₃B₄ ends, before relaxing and in one cell of its face, in Nb, B at 0.4 Å, B at 0.8 Å, Nb at 1.1 Å"], "other_endings": ["in the same DFT with Nb₃B₄ ending in B, Nb at 0.4 Å, B at 0.8 Å, Nb at 1.4 Å, which ranks 0.65 J/m² behind: electron barrier 0.42 eV, hole barrier 0.71 eV, dipole −0.39 eV and work of separation 0.72 J/m², with a bare work function of 4.58 eV for Nb₃B₄ and B–Se nearest across (its joined cell's furthest atom, of Se, moved 1.20 Å; less sure, for a rearranged joined cell)", "in the same DFT with Nb₃B₄ ending in B, Nb at 0.4 Å, B at 0.9 Å, Nb at 1.3 Å, which ranks 0.72 J/m² behind: electron barrier −0.21 eV, hole barrier 1.34 eV, dipole −0.11 eV and work of separation 0.69 J/m², with a bare work function of 4.23 eV for Nb₃B₄ and Nb–Se nearest across (its joined cell's furthest atom, of B, moved 0.20 Å; less sure, for charge in r²SCAN's own bands and a negative barrier)"], "bonding": "shortest distance across 2.13 Å (B–Se, the film's atom first); contacts within 1.17 times their covalent radii and 0.7 Å of both atoms' shortest: B–Se 0.9 per nm² at 2.13 Å, Nb–Se 15.2 per nm² at 2.60–3.12 Å", "structure": {"cell_A": [[-2.011, 10.449, 0.0], [-10.055, -3.483, 0.0], [0.0, 0.0, 50.4]], "symbols": "Se In In Se Se In In Se Se In In Se Se In In Se Se In In Se Se In In Se Se In In Se Se In In Se Se In In Se Se In In Se Se In In Se Se In In Se Se In In Se Se In In Se Se In In Se Se In In Se Se In In Se Se In In Se Se In In Se Se In In Se Se In In Se Se In In Se Se In In Se Se In In Se B Nb B Nb B B Nb B Nb B Nb B B Nb B Nb B Nb B B Nb B Nb B Nb B B Nb B Nb B Nb B B Nb B Nb B Nb B B Nb B Nb B Nb B B Nb B Nb B Nb B B Nb B Nb B Nb B B Nb B Nb B Nb B B Nb B Nb B Nb B B Nb B Nb B Nb B B Nb B Nb B Nb B B Nb B Nb B Nb B B Nb B Nb B Nb B B Nb B Nb B Nb B B Nb B Nb B Nb B B Nb B Nb B Nb B B Nb B Nb B Nb B B Nb B Nb B Nb B B Nb", "substrate_atoms": 96, "positions_from_the_learned_potential_A": [[-6.03, 3.49, 7.15], [-8.04, 2.33, 8.42], [-8.04, 2.32, 11.22], [-4.02, 0.0, 12.49], [-8.04, 2.32, 15.59], [-6.03, 1.16, 16.86], [-6.03, 1.16, 19.65], [-8.04, 2.32, 20.92], [-6.03, 1.16, 24.03], [-8.06, -0.02, 25.35], [-9.43, 3.59, 27.97], [-6.32, 1.24, 29.36], [-8.04, 6.97, 7.15], [-10.05, 5.81, 8.42], [-10.06, 5.81, 11.22], [-6.03, 3.48, 12.49], [-10.06, 5.81, 15.59], [-8.04, 4.64, 16.86], [-8.04, 4.64, 19.65], [-10.06, 5.81, 20.92], [-8.04, 4.64, 24.03], [-10.06, 3.5, 25.27], [-11.75, 6.6, 27.99], [-8.47, 4.1, 30.75], [-2.01, 3.49, 7.15], [-4.02, 2.33, 8.42], [-4.02, 2.32, 11.22], [-0.0, 0.0, 12.49], [-4.02, 2.32, 15.59], [-2.01, 1.16, 16.86], [-2.01, 1.16, 19.65], [-4.02, 2.32, 20.92], [-2.01, 1.16, 24.03], [-4.03, -0.03, 25.36], [-6.36, 3.74, 28.01], [-1.57, -0.01, 30.05], [-4.02, 6.97, 7.15], [-6.03, 5.81, 8.42], [-6.03, 5.81, 11.22], [-2.01, 3.48, 12.49], [-6.03, 5.81, 15.59], [-4.02, 4.64, 16.86], [-4.02, 4.64, 19.65], [-6.03, 5.81, 20.92], [-4.02, 4.64, 24.03], [-6.04, 3.47, 25.25], [-7.74, 6.33, 28.15], [-4.02, 4.52, 29.15], [-4.02, 0.01, 7.15], [-6.03, -1.15, 8.42], [-6.03, -1.16, 11.22], [-4.02, 6.97, 12.49], [-6.03, -1.16, 15.59], [-6.03, 8.13, 16.86], [-6.03, 8.13, 19.65], [-6.03, -1.16, 20.92], [-6.03, 8.13, 24.03], [-8.03, 6.96, 25.38], [-8.73, 0.83, 28.0], [-5.59, 7.52, 29.99], [-8.04, 0.01, 7.15], [-10.05, -1.15, 8.42], [-10.06, -1.16, 11.22], [-8.04, 6.97, 12.49], [-10.06, -1.16, 15.59], [-8.04, -2.32, 16.86], [-8.04, -2.32, 19.65], [-10.06, -1.16, 20.92], [-8.04, -2.32, 24.03], [-0.02, 0.01, 25.24], [-2.15, 2.83, 28.15], [-9.74, 7.68, 29.21], [-10.05, 3.49, 7.15], [-2.01, 5.81, 8.42], [-2.01, 5.81, 11.22], [-8.04, 0.0, 12.49], [-2.01, 5.81, 15.59], [-10.06, 1.16, 16.86], [-10.06, 1.16, 19.65], [-2.01, 5.81, 20.92], [-10.06, 1.16, 24.03], [-1.96, 3.52, 25.36], [-3.91, 6.88, 27.97], [-10.06, -0.47, 30.07], [-10.05, -3.48, 7.15], [-4.02, 9.29, 8.42], [-4.02, 9.29, 11.22], [-10.06, 3.48, 12.49], [-4.02, 9.29, 15.59], [-2.01, 8.13, 16.86], [-2.01, 8.13, 19.65], [-4.02, 9.29, 20.92], [-2.01, 8.13, 24.03], [-4.05, 6.98, 25.21], [-3.82, 0.49, 28.25], [-1.71, 7.67, 29.16], [-7.27, -2.17, 43.25], [-7.9, 0.05, 42.92], [-10.15, -0.51, 42.44], [-2.19, 4.19, 42.18], [-7.64, -1.96, 41.59], [-9.11, -1.11, 41.19], [-9.7, 1.09, 40.85], [-8.54, 7.85, 40.34], [-7.25, -0.32, 39.9], [-9.6, -0.82, 39.45], [-1.64, 3.87, 38.92], [-7.04, -2.3, 38.54], [-8.52, -1.45, 38.14], [-9.1, 0.75, 37.77], [-1.14, 5.43, 37.2], [-6.69, -0.65, 36.8], [-9.04, -1.16, 36.38], [-1.06, 3.53, 35.82], [-8.48, 7.82, 35.46], [-7.96, -1.78, 35.07], [-8.55, 0.41, 34.65], [-10.61, 1.6, 34.13], [-6.11, -0.98, 33.73], [-8.47, -1.47, 33.27], [-10.56, -0.26, 32.64], [-1.09, 5.41, 32.46], [-7.32, -2.1, 32.1], [-7.79, 0.02, 31.5], [-5.66, 0.62, 43.25], [-6.29, 2.84, 42.92], [-8.54, 2.28, 42.44], [-10.64, 3.49, 42.18], [-6.03, 0.83, 41.59], [-7.5, 1.68, 41.19], [-8.1, 3.88, 40.85], [-4.92, 0.19, 40.34], [-5.64, 2.46, 39.9], [-7.99, 1.97, 39.45], [-10.08, 3.17, 38.92], [-5.43, 0.48, 38.54], [-6.91, 1.34, 38.14], [-7.49, 3.54, 37.77], [-9.59, 4.73, 37.2], [-5.08, 2.14, 36.8], [-7.43, 1.64, 36.38], [-9.5, 2.84, 35.81], [-4.86, 0.15, 35.47], [-6.35, 1.01, 35.08], [-6.94, 3.21, 34.64], [-8.99, 4.39, 34.09], [-4.5, 1.8, 33.73], [-6.87, 1.3, 33.3], [-8.95, 2.45, 32.71], [-9.56, 4.72, 32.41], [-5.72, 0.65, 32.15], [-6.23, 2.77, 31.55], [-10.89, 5.49, 43.25], [-9.51, -2.74, 42.92], [-1.7, 0.19, 42.44], [-3.8, 1.4, 42.18], [-11.26, 5.71, 41.59], [-2.67, 10.04, 41.19], [-1.26, 1.79, 40.85], [-10.14, 5.06, 40.34], [-10.87, 7.34, 39.9], [-1.15, -0.12, 39.45], [-3.24, 1.08, 38.92], [-10.66, 5.36, 38.54], [-2.08, 9.7, 38.14], [-0.66, 1.45, 37.77], [-2.75, 2.64, 37.2], [-10.32, 7.02, 36.79], [-2.6, 10.0, 36.37], [-2.66, 0.74, 35.82], [-10.09, 5.03, 35.43], [-11.58, 5.89, 35.05], [-10.16, -2.36, 34.62], [-2.15, 2.3, 34.12], [-9.74, 6.7, 33.69], [-2.05, 9.68, 33.24], [-2.12, 0.43, 32.61], [-2.71, 2.62, 32.46], [-10.98, 5.55, 32.07], [-9.4, -2.72, 31.45], [-4.05, 3.4, 43.25], [-4.68, 5.62, 42.92], [-6.93, 5.06, 42.44], [-9.03, 6.28, 42.18], [-4.42, 3.62, 41.59], [-5.89, 4.46, 41.19], [-6.49, 6.67, 40.85], [-3.31, 2.97, 40.34], [-4.03, 5.25, 39.9], [-6.38, 4.75, 39.45], [-8.47, 5.96, 38.92], [-3.82, 3.27, 38.54], [-5.3, 4.13, 38.14], [-5.88, 6.33, 37.77], [-7.98, 7.52, 37.2], [-3.47, 4.93, 36.8], [-5.81, 4.42, 36.38], [-7.9, 5.62, 35.81], [-3.25, 2.94, 35.46], [-4.74, 3.8, 35.07], [-5.32, 6.0, 34.65], [-7.38, 7.2, 34.14], [-2.9, 4.59, 33.71], [-5.25, 4.09, 33.29], [-7.29, 5.33, 32.71], [-7.92, 7.5, 32.48], [-4.14, 3.42, 32.11], [-4.61, 5.56, 31.53], [-2.44, 6.19, 43.25], [-3.07, 8.41, 42.92], [-5.32, 7.85, 42.44], [-5.41, -1.39, 42.18], [-2.81, 6.4, 41.59], [-4.28, 7.25, 41.19], [-4.88, 9.45, 40.85], [-1.7, 5.76, 40.34], [-2.42, 8.04, 39.9], [-4.77, 7.54, 39.45], [-6.86, 8.74, 38.92], [-2.21, 6.06, 38.54], [-3.69, 6.91, 38.14], [-4.28, 9.11, 37.77], [-4.36, -0.14, 37.2], [-1.87, 7.72, 36.79], [-4.2, 7.21, 36.38], [-6.28, 8.41, 35.82], [-1.65, 5.73, 35.46], [-3.13, 6.59, 35.06], [-3.72, 8.78, 34.62], [-3.75, -0.48, 34.12], [-11.36, 3.89, 33.69], [-3.65, 6.88, 33.26], [-5.73, 8.09, 32.63], [-4.31, -0.16, 32.47], [-2.53, 6.19, 32.07], [-2.99, 8.35, 31.48]], "relaxed_positions_A": [[-6.03, 3.49, 7.15], [-8.04, 2.33, 8.42], [-8.04, 2.32, 11.22], [-4.02, 0.0, 12.49], [-8.04, 2.32, 15.59], [-6.03, 1.16, 16.86], [-6.03, 1.16, 19.65], [-8.04, 2.32, 20.92], [-6.03, 1.16, 24.03], [-8.05, -0.03, 25.33], [-9.52, 3.37, 28.01], [-6.22, 1.24, 29.3], [-8.04, 6.97, 7.15], [-10.05, 5.81, 8.42], [-10.06, 5.81, 11.22], [-6.03, 3.48, 12.49], [-10.06, 5.81, 15.59], [-8.04, 4.64, 16.86], [-8.04, 4.64, 19.65], [-10.06, 5.81, 20.92], [-8.04, 4.64, 24.03], [-10.05, 3.52, 25.28], [-11.76, 6.6, 27.99], [-8.49, 4.07, 30.7], [-2.01, 3.49, 7.15], [-4.02, 2.33, 8.42], [-4.02, 2.32, 11.22], [0.0, 0.0, 12.49], [-4.02, 2.32, 15.59], [-2.01, 1.16, 16.86], [-2.01, 1.16, 19.65], [-4.02, 2.32, 20.92], [-2.01, 1.16, 24.03], [-4.04, -0.04, 25.36], [-6.39, 3.73, 28.03], [-1.62, -0.03, 30.04], [-4.02, 6.97, 7.15], [-6.03, 5.81, 8.42], [-6.03, 5.81, 11.22], [-2.01, 3.48, 12.49], [-6.03, 5.81, 15.59], [-4.02, 4.64, 16.86], [-4.02, 4.64, 19.65], [-6.03, 5.81, 20.92], [-4.02, 4.64, 24.03], [-6.04, 3.46, 25.27], [-7.72, 6.33, 28.19], [-4.03, 4.54, 29.13], [-4.02, 0.01, 7.15], [-6.03, -1.15, 8.42], [-6.03, -1.16, 11.22], [-4.02, 6.97, 12.49], [-6.03, -1.16, 15.59], [-6.03, 8.13, 16.86], [-6.03, 8.13, 19.65], [-6.03, -1.16, 20.92], [-6.03, 8.13, 24.03], [-8.03, 6.95, 25.38], [-8.64, 0.7, 28.0], [-5.61, 7.52, 30.0], [-8.04, 0.01, 7.15], [-10.05, -1.15, 8.42], [-10.06, -1.16, 11.22], [-8.04, 6.97, 12.49], [-10.06, -1.16, 15.59], [-8.04, -2.32, 16.86], [-8.04, -2.32, 19.65], [-10.06, -1.16, 20.92], [-8.04, -2.32, 24.03], [-0.02, 0.01, 25.24], [-2.1, 2.97, 28.12], [-9.74, 7.68, 29.2], [-10.05, 3.49, 7.15], [-2.01, 5.81, 8.42], [-2.01, 5.81, 11.22], [-8.04, 0.0, 12.49], [-2.01, 5.81, 15.59], [-10.06, 1.16, 16.86], [-10.06, 1.16, 19.65], [-2.01, 5.81, 20.92], [-10.06, 1.16, 24.03], [-1.96, 3.53, 25.32], [-3.95, 6.89, 27.95], [-10.09, -0.47, 30.07], [-10.05, -3.48, 7.15], [-4.02, 9.29, 8.42], [-4.02, 9.29, 11.22], [-10.06, 3.48, 12.49], [-4.02, 9.29, 15.59], [-2.01, 8.13, 16.86], [-2.01, 8.13, 19.65], [-4.02, 9.29, 20.92], [-2.01, 8.13, 24.03], [-4.04, 6.98, 25.2], [-3.73, 0.65, 28.17], [-1.75, 7.67, 29.14], [-7.28, -2.17, 43.28], [-7.91, 0.05, 42.95], [-10.16, -0.51, 42.47], [-2.2, 4.19, 42.21], [-7.65, -1.95, 41.62], [-9.12, -1.11, 41.22], [-9.72, 1.1, 40.88], [-8.55, 7.85, 40.37], [-7.26, -0.32, 39.93], [-9.61, -0.82, 39.48], [-1.65, 3.87, 38.95], [-7.05, -2.3, 38.57], [-8.53, -1.44, 38.17], [-9.12, 0.76, 37.8], [-1.16, 5.43, 37.24], [-6.71, -0.64, 36.83], [-9.04, -1.16, 36.4], [-1.06, 3.53, 35.83], [-8.5, 7.82, 35.48], [-7.96, -1.78, 35.08], [-8.55, 0.41, 34.67], [-10.63, 1.61, 34.14], [-6.12, -0.98, 33.72], [-8.48, -1.48, 33.28], [-10.55, -0.26, 32.66], [-1.1, 5.42, 32.46], [-7.33, -2.11, 32.08], [-7.83, 0.01, 31.54], [-5.68, 0.62, 43.28], [-6.3, 2.84, 42.95], [-8.55, 2.28, 42.47], [-10.65, 3.49, 42.21], [-6.04, 0.83, 41.62], [-7.51, 1.68, 41.22], [-8.11, 3.88, 40.88], [-4.93, 0.19, 40.37], [-5.65, 2.47, 39.93], [-8.0, 1.97, 39.48], [-10.1, 3.17, 38.95], [-5.44, 0.49, 38.57], [-6.92, 1.34, 38.17], [-7.51, 3.54, 37.8], [-9.6, 4.73, 37.24], [-5.1, 2.14, 36.83], [-7.42, 1.63, 36.4], [-9.51, 2.84, 35.82], [-4.87, 0.16, 35.48], [-6.35, 1.01, 35.09], [-6.94, 3.21, 34.66], [-9.0, 4.4, 34.08], [-4.51, 1.8, 33.71], [-6.86, 1.3, 33.28], [-8.94, 2.45, 32.73], [-9.58, 4.72, 32.41], [-5.73, 0.64, 32.13], [-6.24, 2.78, 31.55], [-10.9, 5.5, 43.28], [-9.52, -2.74, 42.95], [-1.72, 0.19, 42.47], [-3.81, 1.4, 42.21], [-11.27, 5.71, 41.62], [-2.68, 10.04, 41.22], [-1.27, 1.79, 40.88], [-10.16, 5.07, 40.37], [-10.88, 7.34, 39.93], [-1.17, -0.12, 39.48], [-3.26, 1.08, 38.95], [-10.67, 5.36, 38.57], [-2.09, 9.7, 38.17], [-0.67, 1.45, 37.8], [-2.76, 2.64, 37.24], [-10.33, 7.02, 36.82], [-2.6, 9.99, 36.39], [-2.67, 0.74, 35.83], [-10.1, 5.04, 35.45], [-11.58, 5.89, 35.07], [-10.17, -2.36, 34.66], [-2.16, 2.31, 34.13], [-9.75, 6.7, 33.69], [-2.05, 9.68, 33.26], [-2.11, 0.43, 32.64], [-2.71, 2.62, 32.46], [-10.99, 5.55, 32.08], [-9.45, -2.74, 31.47], [-4.07, 3.41, 43.28], [-4.69, 5.62, 42.95], [-6.94, 5.07, 42.47], [-9.04, 6.28, 42.21], [-4.43, 3.62, 41.62], [-5.9, 4.47, 41.22], [-6.5, 6.67, 40.88], [-3.32, 2.98, 40.37], [-4.04, 5.25, 39.93], [-6.4, 4.75, 39.48], [-8.49, 5.96, 38.95], [-3.83, 3.27, 38.57], [-5.31, 4.13, 38.17], [-5.9, 6.33, 37.8], [-7.99, 7.52, 37.24], [-3.49, 4.93, 36.83], [-5.82, 4.42, 36.4], [-7.91, 5.62, 35.82], [-3.27, 2.94, 35.48], [-4.74, 3.8, 35.08], [-5.33, 6.01, 34.68], [-7.4, 7.2, 34.13], [-2.91, 4.58, 33.71], [-5.25, 4.09, 33.29], [-7.3, 5.32, 32.72], [-7.94, 7.49, 32.47], [-4.13, 3.42, 32.09], [-4.63, 5.58, 31.56], [-2.46, 6.19, 43.28], [-3.09, 8.41, 42.95], [-5.34, 7.85, 42.47], [-5.42, -1.38, 42.21], [-2.83, 6.41, 41.62], [-4.29, 7.25, 41.22], [-4.89, 9.46, 40.88], [-1.71, 5.76, 40.37], [-2.44, 8.04, 39.93], [-4.79, 7.54, 39.48], [-6.88, 8.74, 38.95], [-2.23, 6.06, 38.57], [-3.7, 6.91, 38.17], [-4.29, 9.12, 37.8], [-4.37, -0.14, 37.24], [-1.88, 7.72, 36.82], [-4.2, 7.21, 36.39], [-6.29, 8.41, 35.83], [-1.66, 5.73, 35.48], [-3.13, 6.58, 35.07], [-3.73, 8.79, 34.66], [-3.77, -0.48, 34.13], [-11.37, 3.89, 33.7], [-3.65, 6.88, 33.27], [-5.73, 8.08, 32.66], [-4.31, -0.17, 32.46], [-2.53, 6.2, 32.06], [-3.02, 8.36, 31.51]], "largest_force_eV_per_A": 0.024}, "notes_on_the_results": {"warnings": ["The joined cell has rearranged, moving an atom of Se in InSe by 1.8 Å, and another search could end elsewhere."]}, "run_times": ["structure search with the learned potential PET-MAD and D3 (236 atoms): 333 s on 16 vCPUs (Intel Xeon).", "r²SCAN+rVV10 potentials and edges of a bulk crystal in our DFT code (4 atoms): 8 s on 16 vCPUs (Intel Xeon).", "HSE06 band edges of a bulk crystal in our DFT code (4 atoms): 13 s on 16 vCPUs (AMD EPYC).", "r²SCAN+rVV10 relaxation of a slab in our DFT code, 7 runs (96 to 236 atoms): 73 to 1,682 s each on 16 vCPUs (AMD EPYC, Intel Xeon).", "r²SCAN+rVV10 single point of a slab in our DFT code, 3 runs (236 atoms): 582 to 603 s each on 60 vCPUs (Intel Xeon).", "r²SCAN+rVV10 single point of a slab in our DFT code, 4 runs (96 to 140 atoms): 100 to 439 s each on 16 vCPUs (Intel Xeon)."]}